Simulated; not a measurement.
{"series": "Local modes of Ga_Si–O_i in 4H-SiC, by charge", "what_changes": "the charge", "about": "These values are gathered from the members' own records, and the series may have further members that aren't given here. A pair of members is compared in the methods that have both. The methods disagree on it if two put it in opposite orders, each by more than any stated margin, and it's otherwise too close to tell if one is within that margin. Signs are counted likewise. A percentage is null where the mean size is within the margin. Agreement between methods doesn't show that they're right.", "quantities": [{"quantity": "the harmonic wavenumber of the highest local vibrational mode of the defect's light atoms and their neighbours, in cm⁻¹", "methods_and_checks": ["Plane-wave PAW DFT in VASP, by finite displacements, in cells of 64 to 224 sites. Each method relaxes the defect itself, on one fixed lattice. A mode counts as local only outside the host's phonon bands, so a defect with none may still vibrate faster than one whose mode lies in a gap between them. Another method's value is for the mode that is highest in r²SCAN, though it may not be that method's own highest. It's r²SCAN's value times their ratio, which may be from a smaller cell or fewer k-points. A small v is a vacancy. For modes of heavier atoms, r²SCAN passed a check against 45 measured lines in semiconductors, with none in an oxide. It found no mode for one. Its harmonic values of the rest were 2.0% off on average and 9% at worst, and its changes between defects in one host were 8% off, with the right sign in 269 of the 270 that were over 3%. HSE06 was about 2% off, and PBEsol and RPBE 3 to 4% too low."], "members": [{"member": "0", "note": "In r²SCAN it lies 34% above the host's phonon bands. The light atom with the largest share is O (45%), which is nearest to C at 1.36 Å and Si at 1.64 Å.", "r²SCAN": 1281.0, "HSE06": 1328.0, "PBEsol": 1271.0, "RPBE": 1259.0}, {"member": "+1", "note": "In r²SCAN it lies 40% above the host's phonon bands. The light atom with the largest share is O (43%), which is nearest to C at 1.31 Å and Si at 1.69 Å.", "r²SCAN": 1335.0, "HSE06": 1419.0, "PBEsol": 1317.0, "RPBE": 1306.0}], "agreement": {"margin": 10.0, "all methods": {"on_each_member's_sign": {"agree": 2, "disagree": 0}, "on_each_pair's_order": {"agree": 1, "disagree": 0}}, "HSE06 against r²SCAN": {"on_each_member's_sign": {"agree": 2, "disagree": 0}, "on_each_pair's_order": {"agree": 1, "disagree": 0}, "mean_difference": 65.5, "mean_absolute_difference_as_percent_of_the_mean_size": 5.0, "mean_absolute_difference_in_changes_between_members_as_percent_of_their_mean_size": 68.5}, "PBEsol against r²SCAN": {"on_each_member's_sign": {"agree": 2, "disagree": 0}, "on_each_pair's_order": {"agree": 1, "disagree": 0}, "mean_difference": -14.0, "mean_absolute_difference_as_percent_of_the_mean_size": 1.1, "mean_absolute_difference_in_changes_between_members_as_percent_of_their_mean_size": 14.8}, "RPBE against r²SCAN": {"on_each_member's_sign": {"agree": 2, "disagree": 0}, "on_each_pair's_order": {"agree": 1, "disagree": 0}, "mean_difference": -25.5, "mean_absolute_difference_as_percent_of_the_mean_size": 1.9, "mean_absolute_difference_in_changes_between_members_as_percent_of_their_mean_size": 13.0}}}]}